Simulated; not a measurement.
{"property": "nucleation of a metal on a surface: a small cluster, flat against heaped", "metal": "Mo", "atoms": 4, "substrate": "monolayer MoS₂", "series": ["Mo clusters on monolayer MoS₂, by the number of atoms", "Clusters of 4 atoms on monolayer MoS₂, by the metal", "Clusters of 4 Mo atoms, by the substrate"], "slab": "It's one free-standing layer. Its cell has 48 atoms.", "method": "Plane-wave PAW DFT, with a dipole correction, a 2×2 k-mesh and 0.03 eV of Gaussian smearing, from which the energies are extrapolated to none. r²SCAN+rVV10 (cutoff 450 eV) chose the structures. PBEsol (420 eV) and rev-vdW-DF2 (420 eV) relaxed those again wherever they give a value, with no wider search. Each of these has its own lattice constant. HSE06+D3(BJ) (420 eV) gives single points on r²SCAN+rVV10's structures. In the DFT code each final energy had a search for lower electronic states with collinear spins, which doesn't try every magnetic order. There is no spin–orbit, zero-point or thermal term, and no vibrations were calculated. The free atom is in each method's lowest state, which needn't be the real atom's.", "search": "The learned potentials PET-MAD-S v1.6.0 and PET-OMat-S v1.0.0 (with D3) and a third one relaxed 450 random, grown and altered starts, and any that split or came within 4.3 Å of its periodic image was dropped. r²SCAN+rVV10 at 450 eV on a 1×1 k-mesh shifted off Γ began to relax 20 of their low structures, and went on with 7, of which 4 had the full settings. A potential also chose some of the relaxations' steps, but every structure here ends on DFT's own forces (at most 0.06 eV/Å, or 0.08 in the other relaxed methods).", "definitions": "A cluster is heaped if an atom sits on top of others, or stands over 1.2 Å above one and clearly further from the slab, so an upright one counts. Any other is called flat, and can be tilted, puckered or even three-dimensional. Either may be a saddle. One under which a bond of the slab has parted counts apart, as reacted. Reactions, alloying and defects weren't searched for. But for their difference, the energies are of the lower of flat and heaped, and a positive binding is a gain.", "known_errors": "This method missed our own marks against measurements. In r²SCAN+rVV10, dimers' binding on metals had a median error of 47% (0.09 eV; always guessing the measured median gives 34%), too strong in 6 of 14, with the right sign in 10 of 11 changes over 0.1 eV. Lone atoms' binding, nearly all on metals, had a median error of 26% (0.53 eV; always guessing the measured median gives 15%), too strong in 21 of 26, with the right sign in 48 of 62 changes over 0.1 eV. Whether the flat cluster of six is the lower gave the observed wetting in 50 of 59 pairs, and wrongly said 'wets' in 9 and 'does not wet' in 0, while guessing that metals alone are wetted gets 50. No nitride, silica or passivated face was among these. A search of twice the effort from another seed, on 25 random pairs of this sort, ended over 0.1 eV lower for 8 of 129 structures and as much higher for 1 (by at most 1.2 eV, or 11% of that one's binding against free atoms). It found 6 forms that the first hadn't, and missed 3. With a denser mesh (and a metal one layer thicker) or a wider sheet, the binding per atom of 12 clusters of four against free atoms moved by at most 0.09 eV (2%). Heaped less flat moved by at most 0.11 eV (10% of its mean size), but for one case whose new search missed the lowest heap, by 2.0 eV.", "doubts": ["Some of these results are doubtful; see the notes after them."], "note": "Its flat form's atoms differ in height by 0.9 Å, so that form isn't a level layer.", "energies_eV": {"heaped less flat, for the whole cluster (positive if flat is lower)": {"r²SCAN+rVV10": -0.64, "PBEsol": -0.76, "rev-vdW-DF2": -0.74, "HSE06+D3(BJ)": -0.16}, "binding per atom, against lone adatoms": {"r²SCAN+rVV10": 1.82, "HSE06+D3(BJ)": 1.46}, "binding of the last atom, against a lone adatom": {"r²SCAN+rVV10": 3.04}, "energy per atom over the bulk metal": {"r²SCAN+rVV10": 3.01, "PBEsol": 2.92, "rev-vdW-DF2": 2.84}, "binding per atom, against free atoms": {"r²SCAN+rVV10": 2.97, "PBEsol": 4.2, "rev-vdW-DF2": 3.92, "HSE06+D3(BJ)": 2.93}, "binding against two clusters, of 2 and 2 atoms": {"r²SCAN+rVV10": 3.65, "PBEsol": 4.32, "rev-vdW-DF2": 3.69, "HSE06+D3(BJ)": 3.03}}, "agreement_on_the_sign": {"heaped less flat, for the whole cluster (positive if flat is lower)": "all 4 methods agree", "binding per atom, against lone adatoms": "all 4 methods agree"}, "reacted_over_the_lowest_intact_in_r²SCAN+rVV10_eV": -2.89, "structures_in_r²SCAN+rVV10": {"surface_cell_ang": [[12.69, 0.0], [6.34, 10.99]], "flat": {"shape": "planar", "raised_atoms": 0, "distances_between_neighbours_ang": [2.2, 2.27, 2.37, 2.63, 2.88], "each_atom's_nearest_in_the_slab_ang": ["S 2.32", "S 2.23, S 2.42, S 2.57", "S 2.51", "S 2.51"], "heights_over_the_clean_slab's_highest_atom_but_H_ang": [2.06, 1.48, 2.37, 2.27], "largest_move_of_a_slab_atom_but_H_ang": 0.17, "bader_charge_e": 1.54, "atoms'_Hirshfeld_moments_muB": [0.9, -0.9, -1.0, 1.0], "moment_of_the_cell_muB": 0.0, "highest_filled_and_lowest_empty_level_on_the_mesh_from_the_vacuum_eV": [-4.27, -3.88], "binding_within_the_cluster_lifted_off_and_frozen_eV": 7.11, "binding_of_that_frozen_cluster_to_the_slab_eV": 4.14, "distance_to_its_periodic_image_ang": 9.2, "atoms_from_its_middle_ang": ["Mo -1.24 -0.82 0.01", "Mo 1.26 -1.39 -0.56", "Mo -1.11 1.36 0.32", "Mo 1.10 0.84 0.23"], "nearest_slab_atoms_ang": ["S -0.26 -0.77 -2.09", "S 3.12 -0.77 -1.98", "S -1.67 1.97 -2.04", "S 1.47 1.92 -2.02", "S 1.48 -3.51 -1.99", "S -3.26 -0.81 -2.04", "Mo 1.51 -1.69 -3.63"]}, "heaped": {"shape": "three-dimensional", "raised_atoms": 2, "distances_between_neighbours_ang": [2.15, 2.5, 2.5, 2.5, 2.5, 2.8], "each_atom's_nearest_in_the_slab_ang": ["S 2.28, S 2.34, S 2.47", "S 2.28, S 2.34, S 2.47", "S 3.22", "S 3.47"], "heights_over_the_clean_slab's_highest_atom_but_H_ang": [1.47, 1.47, 2.78, 3.49], "largest_move_of_a_slab_atom_but_H_ang": 0.22, "bader_charge_e": 1.57, "atoms'_Hirshfeld_moments_muB": [0.0, 0.0, 0.0, 0.0], "moment_of_the_cell_muB": 0.0, "highest_filled_and_lowest_empty_level_on_the_mesh_from_the_vacuum_eV": [-4.03, -3.66], "binding_within_the_cluster_lifted_off_and_frozen_eV": 6.45, "binding_of_that_frozen_cluster_to_the_slab_eV": 5.44, "distance_to_its_periodic_image_ang": 9.9, "atoms_from_its_middle_ang": ["Mo -0.96 1.07 -0.83", "Mo 0.45 -1.36 -0.83", "Mo 1.14 0.66 0.48", "Mo -0.63 -0.36 1.19"], "nearest_slab_atoms_ang": ["S -1.26 -0.73 -2.20", "S 2.11 -0.64 -2.31", "S 0.50 2.14 -2.31", "S 0.51 -3.40 -2.22", "S -2.69 2.14 -2.22", "Mo 0.51 -1.57 -3.88", "Mo -1.11 1.23 -3.88"]}, "reacted": {"shape": "three-dimensional", "distances_between_neighbours_ang": [2.16, 2.31, 2.38, 2.42, 2.95, 3.19], "each_atom's_nearest_in_the_slab_ang": ["S 2.53, S 2.62", "S 2.41, S 2.48", "Mo 2.65, S 2.71, S 2.74, Mo 2.86, Mo 2.89, S 3.02", "S 2.42, S 2.45, S 2.57"], "heights_over_the_clean_slab's_highest_atom_but_H_ang": [2.14, 2.01, 0.36, 1.58], "slab_bonds_parted": {"Mo–S": 3}, "largest_move_of_a_slab_atom_but_H_ang": 3.75, "bader_charge_e": 2.29, "atoms'_Hirshfeld_moments_muB": [0.0, 0.0, 0.0, 0.0], "moment_of_the_cell_muB": 0.0, "highest_filled_and_lowest_empty_level_on_the_mesh_from_the_vacuum_eV": [-4.71, -4.04], "distance_to_its_periodic_image_ang": 9.8, "atoms_from_its_middle_ang": ["Mo 1.25 0.82 0.61", "Mo -0.88 1.12 0.48", "Mo 0.76 -0.69 -1.16", "Mo -1.12 -1.25 0.06"], "nearest_slab_atoms_ang": ["S -1.23 2.17 -1.66", "S -0.20 -0.55 2.18", "S -2.82 -0.58 -1.57", "S -1.25 -3.26 -1.54", "S 1.88 2.09 -1.59", "Mo 1.96 -1.49 -3.39", "S 3.42 -0.55 -1.68", "S 1.84 -3.16 -1.64", "Mo 0.35 1.25 -3.23", "Mo -1.21 -1.45 -3.14"]}}, "states_in_HSE06+D3(BJ)": {"flat": {"moment_of_the_cell_muB": 0.0, "highest_filled_and_lowest_empty_level_on_the_mesh_from_the_vacuum_eV": [-4.36, -3.59]}, "heaped": {"moment_of_the_cell_muB": 0.0, "highest_filled_and_lowest_empty_level_on_the_mesh_from_the_vacuum_eV": [-4.12, -3.36]}, "clean slab": {"band_edges_from_the_vacuum_on_a_3x3_mesh_through_Gamma_eV": [-6.38, -4.23]}, "D3's_part_of_heaped_less_flat_which_can_jump_with_coordination_eV": 0.57}, "lone_adatom": {"binding_against_the_free_atom_eV": {"r²SCAN+rVV10": 1.16, "HSE06+D3(BJ)": 1.47}, "in_r²SCAN+rVV10": {"each_atom's_nearest_in_the_slab_ang": ["S 2.27, S 2.36, S 2.36"], "heights_over_the_clean_slab's_highest_atom_but_H_ang": [1.3], "largest_move_of_a_slab_atom_but_H_ang": 0.42, "bader_charge_e": 0.91, "atoms'_Hirshfeld_moments_muB": [2.9], "moment_of_the_cell_muB": 4.0, "highest_filled_and_lowest_empty_level_on_the_mesh_from_the_vacuum_eV": [-4.47, -3.86]}}, "free_atom's_unpaired_electrons": {"r²SCAN+rVV10": 6.0, "PBEsol": 6.0, "rev-vdW-DF2": 6.0, "HSE06+D3(BJ)": 6.0}, "bulk_metal_cohesive_energy_eV": {"r²SCAN+rVV10": 5.99, "PBEsol": 7.12, "rev-vdW-DF2": 6.76}, "clean_slab_in_r²SCAN+rVV10": {"band_edges_from_the_vacuum_on_a_3x3_mesh_through_Gamma_eV": [-6.16, -4.39]}, "other_runs": "Those of the lone adatom, the clean slab and the other references are in this pair's record of two atoms, and each smaller cluster's in its own.", "notes_on_the_results": {"doubts": ["With 2 and 4 Mo a reacted structure lies lower in r²SCAN+rVV10, so the intact ones that the energies use are only metastable."]}, "run_times": ["relaxations with a learned potential, and not DFT, 5 runs (52 atoms): 1 to 10 s each on one shared H100.", "search for a cluster's structures on the learned potential PET-MAD-S v1.6.0 (52 atoms): 214 s on 8 vCPUs (AMD EPYC).", "search for a cluster's structures on the learned potential PET-OMat-S v1.0.0 (52 atoms): 479 s on 8 vCPUs (AMD EPYC).", "r²SCAN+rVV10 points of a first look at a cluster, in the DFT code, 12 runs (52 atoms): 142 to 429 s each on 8 vCPUs (AMD EPYC).", "r²SCAN+rVV10 points of a first look at a cluster (first steps chosen on PET-MAD-S v1.6.0, corrected to them), in the DFT code, 5 runs (52 atoms): 119 to 342 s each on 8 vCPUs (AMD EPYC).", "r²SCAN+rVV10 points of a first look at a cluster (first steps chosen on PET-OMat-S v1.0.0, corrected to them), in the DFT code, 3 runs (52 atoms): 222 to 240 s each on 8 vCPUs (AMD EPYC).", "r²SCAN+rVV10 points that relax a cluster (first steps chosen on PET-OMat-S v1.0.0, corrected to them), in the DFT code, 2 runs (52 atoms): 55 to 168 s each on 8 vCPUs (AMD EPYC).", "r²SCAN+rVV10 points that relax a cluster (first steps chosen on PET-MAD-S v1.6.0, corrected to them), in the DFT code, 2 runs (52 atoms): 95 to 167 s each on 8 vCPUs (AMD EPYC).", "r²SCAN+rVV10 points that relax a cluster, in the DFT code, 3 runs (52 atoms): 106 to 276 s each on 8 vCPUs (AMD EPYC).", "r²SCAN+rVV10 points that relax a cluster, with the search for lower states (first steps chosen on PET-OMat-S v1.0.0, corrected to them), in the DFT code, 2 runs (52 atoms): 347 to 824 s each on 16 vCPUs (AMD EPYC).", "r²SCAN+rVV10 points that relax a cluster, with the search for lower states (first steps chosen on PET-MAD-S v1.6.0, corrected to them), in the DFT code (52 atoms): 370 s on 16 vCPUs (AMD EPYC).", "r²SCAN+rVV10 points that relax a cluster, with the search for lower states, in the DFT code (52 atoms): 315 s on 16 vCPUs (AMD EPYC).", "PBEsol points that relax a cluster, with the search for lower states (first steps chosen on PET-OMat-S v1.0.0, corrected to them), in the DFT code, 2 runs (52 atoms): 134 to 200 s each on 16 vCPUs (AMD EPYC).", "rev-vdW-DF2 points that relax a cluster, with the search for lower states (first steps chosen on PET-OMat-S v1.0.0, corrected to them), in the DFT code, 2 runs (52 atoms): 192 to 280 s each on 16 vCPUs (AMD EPYC).", "HSE06+D3(BJ) single point of a cluster on its slab, with the search for lower states, in the DFT code, 2 runs (52 atoms): 51 to 270 s each on one H100.", "r²SCAN+rVV10 single points of a cluster lifted off its slab, with the search for lower states, in the DFT code, 2 runs (4 atoms): 184 to 195 s each on 8 vCPUs (AMD EPYC)."]}